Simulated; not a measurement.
{"material": "Cmcm AgCuS(001) on P-6m2 GaSe(0001)", "family": "junctions of semiconductors and insulators", "design": {"substrate": "GaSe", "film": "AgCuS", "fit": 1}, "method": "One abrupt interface between two stoichiometric slabs in vacuum, at 0 K, with the film strained to the substrate. Indices are on the axes of each space group's standard setting. Each crystal was relaxed beforehand in r²SCAN+rVV10 in VASP. The learned potential PET-MAD ranked its faces and endings, and with D3 chose the arrangement, and but for magnetic metals and some other magnets set the film's thinning and inner displacements and each slab's far face, which DFT holds as they are. r²SCAN+rVV10 in our DFT code (PAW, 480 eV, dipole correction) relaxed up to 6 Å on each side of the interface, and the same atoms of each slab alone, for up to three pairs of endings. The values are those of the pair with the highest work of separation less the cost of its two cuts, which is the potential's less what the bare slabs gain in DFT. Band edges are those of the unstrained bulk crystals in HSE06, plus any spin–orbit shift from r²SCAN in VASP, lined up by the atoms' potentials in each slab's middle, and followed to the interface along any field there.", "check_against_measurements": {"summary": "The valence offsets were compared with published measurements on 103 pairs, whatever face was measured, and the conduction offsets on 40, many of them derived from measured gaps. They were 0.91 and 0.93 eV off (root mean square). Half of the valence offsets were within 0.38 eV, but 19 missed by over 1 eV, and the worst by 3.9 eV. Sorted afterwards, those with a face that is said to be made neutral by a partly filled plane, or with a warning of a field, did no better than predicting no change, and those with a gap of over 6 eV were about 1.2 eV off. The work and the dipole are unchecked. About a fifth of the library was added after this comparison: most of its magnets, ordered alloys and semimetals, every crystal of over 24 atoms, and those with Pr, Nd or a noble gas.", "properties": {"valence offset": {"bar": "missed, with a mean error in a change of 0.92 eV, against a bar of 0.35 and 1.76 for predicting no change", "least_change_taken_as_resolved": "0.95 eV"}, "conduction offset": {"bar": "missed, with a mean error in a change of 0.70 eV, against a bar of 0.35 and 1.42 for predicting no change", "least_change_taken_as_resolved": "0.95 eV"}}}, "warnings": ["Nothing tests how far the two crystals would react in time, or whether this interface could be grown. Other faces, endings or oxygen contents can give very different values."], "caution": "Some of these results are doubtful; see the notes after them.", "substrate": {"formula": "GaSe", "space_group": "P-6m2", "lattice_lengths_A": [3.76, 3.76, 16.028], "face": "(0001)", "cells_in_the_ending": 1, "outer_planes_before_relaxing": "Se, Ga at 1.2 Å", "on_the_relaxed_bare_face": "each element's outermost atom lies at a depth of 0.0 Å for Se and 1.2 Å for Ga", "hse06_gap_eV": 1.78, "r2scan_rvv10_gap_without_spin_orbit_coupling_eV": 1.39, "spin_orbit_coupling_included": true, "bare_ionisation_energy_eV": 5.41, "bare_electron_affinity_eV": 3.63}, "film": {"formula": "AgCuS", "space_group": "Cmcm", "lattice_lengths_A": [3.934, 6.718, 8.112], "face": "(001)", "cells_in_the_ending": 4, "outer_planes_before_relaxing": "S, Ag₄ at 2.0 Å", "on_the_relaxed_bare_face": "each element's outermost atom lies at a depth of 0.0 Å for S, 1.1 Å for Ag and 3.4 Å for Cu", "note": "The lattice lengths are the unstrained crystal's, and the bare levels the strained film's.", "hse06_gap_eV": 1.13, "r2scan_rvv10_gap_without_spin_orbit_coupling_eV": 0.47, "spin_orbit_coupling_included": true, "bare_ionisation_energy_eV": 5.87, "bare_electron_affinity_eV": 4.74}, "fit": "4 cells of AgCuS(001) on 4 of GaSe(0001), with [100] along [11-20], in 49.0 Å² and 136 atoms; the film is strained by −3.1% and −4.4% in the plane and +2.6% along its normal", "values": {"valence_offset_eV": 0.77, "conduction_offset_eV": 0.12, "work_of_separation_J_per_m2": 0.35, "shortest_distance_across_A": 2.73, "interface_dipole_eV": 1.22, "alignment": "between types I and II, as the two conduction edges are nearly level"}, "standard_errors": {"work_of_separation_J_per_m2": 0.01, "valence_offset_eV": 0.22, "conduction_offset_eV": 0.22, "interface_dipole_eV": 0.22}, "definitions": {"valence_offset_eV": "The film's valence edge less the substrate's.", "conduction_offset_eV": "The film's conduction edge less the substrate's.", "work_of_separation_J_per_m2": "The energy to part the interface into two relaxed slabs, with the film still strained.", "shortest_distance_across_A": "The shortest distance between an atom of the substrate and one of the film.", "interface_dipole_eV": "How far joining raises the film's levels against the substrate's, from where a common vacuum level puts them.", "standard_errors": "Rough allowances for tied endings, a field in a slab, charge in r²SCAN's bands or a semimetal's gap on the k-mesh. They aren't statistical, and leave out the method's own error."}, "search": ["the learned potential PET-MAD, with D3's dispersion, relaxed 96 placings of 6 pairs of endings, and has a work of separation of 0.40 J/m² for this one", "GaSe ends, before relaxing and in one cell of its face, in Se, Ga at 1.2 Å", "AgCuS(001) is made neutral by a partly filled outer plane, and ends, before relaxing and in 4 cells of its face, in S, Ag₄ at 2.0 Å"], "other_endings": ["in the same DFT with GaSe ending in another arrangement of the same planes, which ranks 0.02 J/m² behind: valence offset +0.59 eV, conduction offset −0.06 eV, dipole +1.02 eV and work of separation 0.33 J/m², with a bare ionisation energy of 5.43 eV for GaSe and Ag–Se nearest across (its joined cell's furthest atom, of S, moved 2.32 Å; less sure, for a field in a slab, states deep in a bare slab's gap, a rearranged joined cell and a slab that may have changed form)", "in the same DFT with AgCuS ending in Cu₂S₂, Ag₄ at 2.0 Å, which ranks 0.15 J/m² behind: valence offset +0.75 eV, conduction offset +0.10 eV, dipole +0.51 eV and work of separation 0.23 J/m², with a bare ionisation energy of 5.17 eV for AgCuS and Cu–Se nearest across (its joined cell's furthest atom, of Ag, moved 2.75 Å; less sure, for charge in r²SCAN's own bands, states deep in a bare slab's gap, a rearranged joined cell and a rearranged bare slab)", "another pair of endings ties with the first, in this ranking or in the potential's alone, so its values could have come first"], "bonding": "shortest distance across 2.73 Å (Ag–Se, the film's atom first); contacts within 1.17 times their covalent radii and 0.7 Å of both atoms' shortest: Ag–Se 6.1 per nm² at 2.73–2.79 Å", "structure": {"cell_A": [[7.52, 0.0, 0.0], [-3.76, 6.512, 0.0], [0.0, 0.0, 69.12]], "symbols": "Se Ga Ga Se Se Ga Ga Se Se Ga Ga Se Se Ga Ga Se Se Ga Ga Se Se Ga Ga Se Se Ga Ga Se Se Ga Ga Se Se Ga Ga Se Se Ga Ga Se Se Ga Ga Se Se Ga Ga Se Se Ga Ga Se Se Ga Ga Se Se Ga Ga Se Se Ga Ga Se Cu S Cu S Cu S Cu Ag Ag Ag Ag Cu S Cu S Cu S Cu S Ag Ag Ag Ag Cu S Cu S Cu S Cu S Ag Ag Ag Ag Cu S Cu S Cu S Cu S Ag Ag Ag Ag Cu S Cu S Cu S Cu S Ag Ag Ag Ag Cu S Cu S Cu S Cu S Ag Ag Ag Ag S", "substrate_atoms": 64, "positions_from_the_learned_potential_A": [[-0.0, 0.0, 7.11], [-0.0, 2.17, 8.27], [0.0, 2.17, 10.71], [0.0, 0.0, 11.87], [1.88, 1.09, 15.14], [0.0, 0.0, 16.3], [0.0, 0.0, 18.73], [1.88, 1.09, 19.89], [0.0, 0.0, 23.15], [0.0, 2.17, 24.31], [0.0, 2.17, 26.74], [0.0, 0.0, 27.9], [1.88, 1.09, 31.17], [0.0, 0.0, 32.28], [-3.74, 6.51, 34.67], [1.85, 1.06, 35.93], [-1.88, 3.26, 7.11], [-1.88, 5.43, 8.27], [-1.88, 5.43, 10.71], [-1.88, 3.26, 11.87], [0.0, 4.34, 15.14], [-1.88, 3.26, 16.3], [-1.88, 3.26, 18.73], [0.0, 4.34, 19.89], [-1.88, 3.26, 23.15], [-1.88, 5.43, 24.31], [-1.88, 5.43, 26.74], [-1.88, 3.26, 27.9], [0.0, 4.34, 31.17], [-1.88, 3.26, 32.32], [-1.85, 3.26, 34.78], [-0.01, 4.32, 36.05], [3.76, 0.0, 7.11], [3.76, 2.17, 8.27], [3.76, 2.17, 10.71], [3.76, -0.0, 11.87], [5.64, 1.09, 15.14], [3.76, -0.0, 16.3], [3.76, -0.0, 18.73], [5.64, 1.09, 19.89], [3.76, -0.0, 23.15], [3.76, 2.17, 24.31], [3.76, 2.17, 26.74], [3.76, -0.0, 27.9], [5.64, 1.09, 31.17], [-0.01, 6.51, 32.33], [-0.0, 6.46, 34.79], [5.69, 1.04, 35.87], [1.88, 3.26, 7.11], [1.88, 5.43, 8.27], [1.88, 5.43, 10.71], [1.88, 3.26, 11.87], [3.76, 4.34, 15.14], [1.88, 3.26, 16.3], [1.88, 3.26, 18.73], [3.76, 4.34, 19.89], [1.88, 3.26, 23.15], [1.88, 5.43, 24.31], [1.88, 5.43, 26.74], [1.88, 3.26, 27.9], [3.76, 4.34, 31.17], [1.87, 3.26, 32.33], [1.84, 3.27, 34.8], [3.75, 4.39, 35.88], [-0.87, 2.17, 60.95], [-1.57, 3.97, 62.01], [0.01, 5.39, 61.63], [4.9, 0.7, 61.51], [-2.53, 5.58, 60.94], [0.83, 1.04, 60.1], [2.91, 1.1, 60.8], [1.54, 3.39, 61.0], [2.4, 5.7, 59.84], [-0.75, 4.32, 59.23], [4.13, 3.31, 59.98], [6.25, 2.11, 57.53], [2.69, 6.36, 57.38], [0.79, 5.32, 57.31], [0.71, 3.07, 57.29], [4.48, 5.01, 57.6], [4.16, 2.82, 57.45], [2.32, 1.85, 58.38], [-1.21, 6.25, 57.42], [0.7, 1.32, 55.52], [2.58, 4.57, 55.52], [-1.18, 4.57, 55.52], [4.46, 1.32, 55.52], [6.31, 1.05, 53.43], [-1.22, 3.22, 53.44], [0.67, 4.3, 53.43], [0.66, 6.48, 53.44], [4.43, 4.3, 53.43], [-3.1, 6.48, 53.44], [2.55, 1.05, 53.43], [2.54, 3.22, 53.44], [0.7, 1.33, 51.36], [2.58, 4.59, 51.36], [-1.17, 4.59, 51.36], [4.46, 1.33, 51.36], [6.38, 1.6, 49.28], [2.63, 5.93, 49.27], [0.74, 4.85, 49.28], [0.75, 2.68, 49.27], [4.5, 4.85, 49.28], [4.51, 2.68, 49.27], [2.62, 1.6, 49.28], [-1.13, 5.93, 49.27], [0.7, 1.32, 47.19], [2.58, 4.57, 47.19], [-1.18, 4.57, 47.19], [4.46, 1.32, 47.19], [6.31, 1.05, 45.11], [-1.22, 3.22, 45.11], [0.67, 4.3, 45.11], [0.66, 6.48, 45.11], [4.43, 4.3, 45.11], [-3.1, 6.48, 45.11], [2.55, 1.05, 45.11], [2.54, 3.22, 45.11], [0.9, 1.0, 42.82], [2.2, 4.2, 42.81], [-0.74, 3.82, 42.72], [3.83, 0.06, 42.66], [6.16, 1.49, 41.3], [2.58, 5.79, 40.75], [0.69, 4.57, 40.6], [0.74, 2.34, 40.66], [4.55, 4.76, 41.33], [4.42, 2.63, 42.15], [3.06, 1.69, 40.55], [-1.17, 5.84, 40.49], [1.36, 0.81, 38.58], [3.58, 4.79, 38.63], [-1.49, 3.47, 39.32], [5.93, 0.7, 38.61], [3.95, 2.27, 38.53]], "relaxed_positions_A": [[-0.0, 0.0, 7.11], [-0.0, 2.17, 8.27], [0.0, 2.17, 10.71], [0.0, 0.0, 11.87], [1.88, 1.09, 15.14], [0.0, 0.0, 16.3], [0.0, 0.0, 18.73], [1.88, 1.09, 19.89], [0.0, 0.0, 23.15], [0.0, 2.17, 24.31], [0.0, 2.17, 26.74], [0.0, 0.0, 27.9], [1.88, 1.09, 31.17], [0.01, 0.0, 32.28], [-3.74, 6.52, 34.67], [1.85, 1.07, 35.93], [-1.88, 3.26, 7.11], [-1.88, 5.43, 8.27], [-1.88, 5.43, 10.71], [-1.88, 3.26, 11.87], [0.0, 4.34, 15.14], [-1.88, 3.26, 16.3], [-1.88, 3.26, 18.73], [0.0, 4.34, 19.89], [-1.88, 3.26, 23.15], [-1.88, 5.43, 24.31], [-1.88, 5.43, 26.74], [-1.88, 3.26, 27.9], [0.0, 4.34, 31.17], [-1.88, 3.26, 32.33], [-1.86, 3.27, 34.78], [0.0, 4.34, 36.0], [3.76, 0.0, 7.11], [3.76, 2.17, 8.27], [3.76, 2.17, 10.71], [3.76, 0.0, 11.87], [5.64, 1.09, 15.14], [3.76, 0.0, 16.3], [3.76, 0.0, 18.73], [5.64, 1.09, 19.89], [3.76, 0.0, 23.15], [3.76, 2.17, 24.31], [3.76, 2.17, 26.74], [3.76, 0.0, 27.9], [5.64, 1.09, 31.17], [-0.0, 6.51, 32.33], [0.0, 6.48, 34.78], [5.69, 1.05, 35.87], [1.88, 3.26, 7.11], [1.88, 5.43, 8.27], [1.88, 5.43, 10.71], [1.88, 3.26, 11.87], [3.76, 4.34, 15.14], [1.88, 3.26, 16.3], [1.88, 3.26, 18.73], [3.76, 4.34, 19.89], [1.88, 3.26, 23.15], [1.88, 5.43, 24.31], [1.88, 5.43, 26.74], [1.88, 3.26, 27.9], [3.76, 4.34, 31.17], [1.87, 3.26, 32.33], [1.86, 3.26, 34.78], [3.76, 4.39, 35.88], [-0.89, 2.2, 60.96], [-1.58, 4.0, 62.03], [-0.01, 5.43, 61.64], [4.88, 0.74, 61.52], [-2.55, 5.62, 60.96], [0.81, 1.07, 60.12], [2.9, 1.14, 60.81], [1.52, 3.43, 61.01], [2.39, 5.74, 59.86], [-0.76, 4.35, 59.24], [4.11, 3.35, 60.0], [6.23, 2.15, 57.54], [2.67, 6.4, 57.39], [0.77, 5.35, 57.32], [0.69, 3.11, 57.31], [4.46, 5.05, 57.62], [4.14, 2.86, 57.47], [2.3, 1.88, 58.39], [-1.23, 6.28, 57.43], [0.68, 1.35, 55.53], [2.56, 4.61, 55.53], [-1.2, 4.61, 55.53], [4.44, 1.35, 55.53], [6.29, 1.08, 53.45], [-1.24, 3.26, 53.45], [0.65, 4.34, 53.45], [0.64, 6.52, 53.45], [4.41, 4.34, 53.45], [-3.12, 6.52, 53.45], [2.53, 1.08, 53.45], [2.52, 3.26, 53.45], [0.69, 1.37, 51.37], [2.57, 4.62, 51.37], [-1.19, 4.62, 51.37], [4.45, 1.37, 51.37], [6.36, 1.63, 49.29], [2.61, 5.97, 49.29], [0.72, 4.89, 49.29], [0.73, 2.71, 49.29], [4.48, 4.89, 49.29], [4.49, 2.71, 49.29], [2.6, 1.63, 49.29], [-1.15, 5.97, 49.29], [0.68, 1.35, 47.21], [2.56, 4.61, 47.21], [-1.2, 4.61, 47.21], [4.44, 1.35, 47.21], [6.29, 1.08, 45.12], [-1.24, 3.26, 45.12], [0.65, 4.34, 45.12], [0.64, 6.52, 45.12], [4.41, 4.34, 45.12], [-3.12, 6.52, 45.12], [2.53, 1.08, 45.12], [2.52, 3.26, 45.12], [0.92, 1.07, 42.83], [2.2, 4.24, 42.82], [-0.68, 3.76, 42.73], [3.74, 0.05, 42.67], [6.17, 1.47, 41.33], [2.59, 5.79, 40.75], [0.67, 4.61, 40.58], [0.73, 2.37, 40.63], [4.56, 4.72, 41.36], [4.44, 2.61, 42.14], [3.05, 1.74, 40.54], [-1.2, 5.85, 40.49], [1.33, 0.78, 38.59], [3.58, 4.75, 38.65], [-1.48, 3.45, 39.31], [5.94, 0.69, 38.62], [3.94, 2.25, 38.48]], "largest_force_eV_per_A": 0.011}, "notes_on_the_results": {"warnings": ["The slab of AgCuS carries a field, by which its levels are put 0.15 eV lower at the interface than in its middle. The values are less sure for that.", "In the slab of AgCuS, the elements' potentials have shifted from the bulk's by amounts that differ by 0.63 eV, and their mean places its edges.", "Alone, the slab of AgCuS has states deep in its gap, as a face that isn't fully reconstructed does. Its bare levels, the dipole and the work may therefore be far from a real surface's, and so may the line-up where the crystals hardly bond.", "In r²SCAN's narrower gaps the two crystals' bands overlap, so charge that passes between them may make the offsets too small.", "The joined cell has rearranged, moving an atom of S in AgCuS by 2.4 Å, and another search could end elsewhere.", "In the joined cell, through much of the slab of AgCuS, some distances between neighbours have changed by about 0.4 Å beyond any strain, so it may no longer have the structure that is named."]}, "run_times": ["structure search with the learned potential PET-MAD and D3 (136 atoms): 607 s on 16 vCPUs (AMD EPYC).", "r²SCAN+rVV10 potentials and edges of a bulk crystal in our DFT code, 2 runs (6 to 8 atoms): 5 to 9 s each on 16 vCPUs (AMD EPYC).", "HSE06 band edges of a bulk crystal in our DFT code, 2 runs (6 to 8 atoms): 9 to 13 s each on 16 vCPUs (AMD EPYC).", "r²SCAN+rVV10 relaxation of a slab in our DFT code, 7 runs (64 to 136 atoms): 75 to 1,644 s each on 16 vCPUs (AMD EPYC, Intel Xeon).", "r²SCAN+rVV10 single point of a slab in our DFT code, 7 runs (64 to 136 atoms): 46 to 896 s each on 16 vCPUs (AMD EPYC, Intel Xeon)."]}